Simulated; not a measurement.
{"title": "Diffusion of Cl through NiAl, as an interstitial", "series": ["Cl in intermetallic compounds, between the sites", "Light impurities in NiAl, between the sites"], "method": "Plane-wave PAW DFT in VASP 6.6.1, in a neutral periodic cell of the ideal crystal, of fixed size, with no spin–orbit coupling. The supercells have no spin, though PBEsol tested the guest's main structures for a moment. The learned potentials PET-OMat-S 1.0 and PET-MAD-S 1.6 proposed structures and shaped the optimiser's steps, and give none of the values. r²SCAN relaxed them with quicker settings: a coarse 2×2×2 k-mesh, a smearing of 0.2 eV, a cutoff of 400 eV, and softer PAW datasets, some with fewer semicore shells. Those also gave the guest's force constants, by central differences with the host held still. Its final energies are single points at 500 eV, with the recommended or harder datasets, on a 5×5×5 mesh in the coarse mesh's density (Harris's energy), extrapolated from a smearing of 0.1 eV to none. For those each structure was given any symmetry that it had within 0.1 Å, and stretched to those datasets' lattice, which was relaxed at 800 eV. r²SCAN+rVV10, PBEsol and RPBE gave single points at those structures on the coarse mesh, stretched to each one's own lattice (for r²SCAN+rVV10 only to first order, by the pressure), and take r²SCAN's correction for the mesh and its force constants. Each relaxed its own gases and elements.", "search": "Between them the potentials found 5 forms and tried 70 paths. r²SCAN's runs on those that could matter numbered 8 for single points, 3 for relaxations and 1 for searches for saddles. Each new saddle that converged was followed down to its ends. Twenty random cases were searched again, harder and from another seed but with the same potentials. They gave no path that was over 0.02 eV (1%) lower. The guest may push out a host atom that stays near, but the crystal has no other defect. In a real film, grain boundaries are often much faster than the lattice.", "definitions": "A migration barrier is the highest saddle of the lowest path found on which the guest can travel without end in those directions, over its lowest form. Directions are on the conventional cell's three axes. The diffusivity is a lone interstitial's, from harmonic transition-state theory for each hop found, summed over the crystal's network of them. It counts only the guest's own vibrations, and leaves out the host's, tunnelling, recrossing, expansion, melting and changes of phase. The theory fails where a barrier is under a few kT, and an error of 0.1 eV is 0.75 decades at 400 °C. The activation energy and D₀ are those of the tangent to ln D against 1/kT. The permeability is the interstitials' steady flux times a film's thickness, with 1 bar of each named gas on one side and no guest on the other. It assumes a dilute solution, surfaces in equilibrium with the gases, and that no compound of the guest forms, so under a reactive gas it's only a coefficient, to be scaled down to the guest's real activity. A relaxation volume is the defect's swelling of the crystal at a fixed shape: the rise in the cell's pressure times its volume, over the bulk modulus for an even scaling of the perfect crystal. A free crystal's can differ much where the crystal is anisotropic or its atoms shift under pressure, and a small one even in sign. The strain energy is roughly what the even swelling would release, and hasn't been taken off.", "known_errors": "We found no sound measurement for this sort of guest and host, so these values are unchecked. In tests, a still finer mesh moved barriers by up to 0.04 eV (3%) in eight cases, harder datasets at 600 eV by up to 0.01 eV (1%) in six, and a self-consistent density by as much in five. The fine mesh's own correction can be 0.2 eV (about 10%), so the path that the coarse one chose may not be quite the lowest. The cell's size wasn't tested. Relaxation volumes come from the coarse mesh, and were up to 12% off for five interstitials, and probably about 20% for copper's vacancy, though one doubtful test gave 50%. A hop that seemed to lie well under the highest had only one single point, which can miss its top.", "doubts": ["Some of these results are doubtful; see the notes after them."], "host": {"name": "NiAl", "structure": "CsCl type", "space_group": "Pm-3m (221)", "r²SCAN lattice constants, Å": [2.862, 2.862, 2.862], "r²SCAN bulk modulus, under a uniform stretch with no relaxation, GPa": 180, "supercell": "108 sites, about 12 Å or more from their images", "formation energy, eV per atom": {"r²SCAN": -0.69, "r²SCAN+rVV10": -0.69, "PBEsol": -0.68, "RPBE": -0.64}, "r²SCAN mean Bader charges, e": {"Ni": -1.88, "Al": 1.88}}, "traps": "In r²SCAN, the Al vacancy binds this guest by 3.96 eV. That vacancy isn't a plain one: when alone a host atom takes another element's site. In r²SCAN, the Ni vacancy binds this guest by 3.10 eV. With vacancies in equilibrium, r²SCAN has at most about 10^-15 of the guests as interstitials at 400 °C. So a measured diffusivity would be that much lower, unless the guest moves faster with vacancies, which wasn't calculated. Such traps lower the effective diffusivity, but not the steady permeation by interstitials.", "values": {"migration barrier in all three dimensions, eV": {"static": {"r²SCAN": 0.28, "r²SCAN+rVV10": 0.28, "PBEsol": 0.26, "RPBE": 0.26}, "with zero-point energies": {"r²SCAN": 0.26, "r²SCAN+rVV10": 0.26, "PBEsol": 0.25, "RPBE": 0.24}}, "agreement": "r²SCAN, r²SCAN+rVV10, PBEsol and RPBE put the lowest static barrier from 0.26 to 0.28 eV, a spread of 7% of r²SCAN's value.", "diffusivity": {"log₁₀ D, with D in m²/s": {"100 °C": {"r²SCAN": -10.7, "r²SCAN+rVV10": -10.7, "PBEsol": -10.5, "RPBE": -10.5}, "400 °C": {"r²SCAN": -9.0, "r²SCAN+rVV10": -9.0, "PBEsol": -8.9, "RPBE": -8.9}, "800 °C": {"r²SCAN": -8.3, "r²SCAN+rVV10": -8.3, "PBEsol": -8.2, "RPBE": -8.2}}, "activation energy at 400 °C, eV": {"r²SCAN": 0.28, "r²SCAN+rVV10": 0.28, "PBEsol": 0.26, "RPBE": 0.26}, "log₁₀ D₀ at 400 °C, with D₀ in m²/s": {"r²SCAN": -7.0, "r²SCAN+rVV10": -7.0, "PBEsol": -7.0, "RPBE": -7.0}}, "log₁₀ of the permeability, in atoms m⁻¹ s⁻¹": {"under Cl₂": {"100 °C": {"r²SCAN": -64.2, "r²SCAN+rVV10": -62.5, "PBEsol": -56.0, "RPBE": -60.2}, "400 °C": {"r²SCAN": -27.6, "r²SCAN+rVV10": -26.7, "PBEsol": -23.1, "RPBE": -25.4}, "800 °C": {"r²SCAN": -10.6, "r²SCAN+rVV10": -10.1, "PBEsol": -7.8, "RPBE": -9.3}}, "under HCl and H₂": {"100 °C": {"r²SCAN": -77.5, "r²SCAN+rVV10": -75.7, "PBEsol": -68.8, "RPBE": -72.6}, "400 °C": {"r²SCAN": -35.2, "r²SCAN+rVV10": -34.2, "PBEsol": -30.4, "RPBE": -32.5}, "800 °C": {"r²SCAN": -15.5, "r²SCAN+rVV10": -14.9, "PBEsol": -12.5, "RPBE": -13.8}}}}, "the lowest form, in r²SCAN": {"form": "The guest lies 1.58 Å from the nearest site, which is one of Al.", "guest's nearest atoms' distances, Å": {"Ni": [2.07, 2.07], "Al": [2.12, 2.12]}, "guest's Bader charge, e": -1.12, "guest's Bader volume, Å³": 15.2, "quanta of the guest's vibrations, meV": [39, 43, 50], "relaxation volume, Å³": 25.8, "strain energy of the fixed cell, eV": 0.29, "atoms around the guest (x y z from it, Å)": "Ni 1.03 -1.79 0.00; Ni 1.03 1.79 0.00; Al -0.93 0.00 1.90; Al -0.93 0.00 -1.90; Ni -2.26 1.49 0.00; Ni -2.26 -1.49 0.00; Al 2.28 0.00 -1.48; Al 2.28 0.00 1.48; Al -0.67 -2.88 -1.44; Al -0.67 -2.88 1.44; Al -0.67 2.88 -1.44; Al -0.67 2.88 1.44; Ni 0.78 1.41 2.91; Ni 0.78 -1.41 2.91; Ni 0.78 1.41 -2.91; Ni 0.78 -1.41 -2.91"}, "the highest saddle for travel in all three dimensions, in r²SCAN": {"on a hop in which": "the guest moves 1.08 Å", "form": "The guest lies 1.47 Å from the nearest site, which is one of Al.", "guest's nearest atoms' distances, Å": {"Ni": [2.05, 2.05], "Al": [2.1, 2.31, 2.31]}, "guest's Bader charge, e": -1.19, "guest's Bader volume, Å³": 15.4, "quanta of the guest's vibrations across the path, meV": [49, 50], "relaxation volume, Å³": 25.9, "strain energy of the fixed cell, eV": 0.3, "atoms around the guest (x y z from it, Å)": "Ni 0.59 -1.87 -0.59; Ni 0.59 1.87 -0.59; Al -1.49 0.00 1.49; Al -1.15 0.00 -2.01; Al 2.01 0.00 1.15; Al 1.92 0.00 -1.92; Ni -2.60 1.42 -0.37; Ni 0.37 1.42 2.60; Ni -2.60 -1.42 -0.37; Ni 0.37 -1.42 2.60; Al -1.03 -2.88 1.03; Al -1.03 2.88 1.03"}, "path": {"about": "These hops can be repeated without end, with any steps between forms that differ by under 0.35 Å, which are taken to have no barrier and aren't listed. Energies here are r²SCAN's with the quicker settings, which can be 0.1 eV or more off, over form A, which is the lowest. A form with no energy wasn't fully relaxed in DFT, and its shape may be a learned potential's.", "forms": {"A": {"energy, eV": 0.0, "form": "The guest lies 1.58 Å from the nearest site, which is one of Al.", "guest's nearest atoms' distances, Å": {"Ni": [2.07, 2.07], "Al": [2.12, 2.12]}}}, "hops": [{"from": "A", "to": "A", "in which": "the guest moves 1.08 Å", "top, eV": 0.25}]}, "notes_on_the_results": {"doubts": ["The fixed cell holds 0.29 eV of strain with the lowest interstitial, and in a larger one its energy would probably be lower by half of that or more.", "The fixed cell holds 0.30 eV of strain with the highest saddle, and in a larger one its energy would probably be lower by half of that or more."]}, "run_times": ["a perfect crystal, relaxed in r²SCAN in VASP, 4 runs (1 to 2 atoms): 49 to 99 s each on 32 vCPUs (AMD EPYC).", "a perfect crystal, relaxed in PBEsol in VASP, 3 runs (1 to 2 atoms): 27 to 43 s each on 32 vCPUs (AMD EPYC, Intel Xeon).", "a perfect crystal, relaxed in RPBE in VASP, 3 runs (1 to 2 atoms): 27 to 74 s each on 32 vCPUs (AMD EPYC, Intel Xeon).", "a perfect crystal, relaxed in r²SCAN+rVV10 in VASP, 3 runs (1 to 2 atoms): 52 to 110 s each on 32 vCPUs (AMD EPYC, Intel Xeon).", "a reference gas, relaxed in r²SCAN in VASP, with its vibrations, 3 runs (2 atoms): 197 to 272 s each on 16 vCPUs (AMD EPYC).", "a reference gas, relaxed in PBEsol in VASP, with its vibrations, 3 runs (2 atoms): 118 to 195 s each on 16 vCPUs (AMD EPYC).", "a reference gas, relaxed in RPBE in VASP, with its vibrations, 3 runs (2 atoms): 90 to 118 s each on 16 vCPUs (AMD EPYC).", "a reference gas, relaxed in r²SCAN+rVV10 in VASP, with its vibrations, 3 runs (2 atoms): 550 to 918 s each on 16 vCPUs (AMD EPYC).", "single points in r²SCAN and r²SCAN+rVV10 in VASP, with Bader charges by critic2, and r²SCAN's levels on the fine mesh, 3 runs (108 to 109 atoms): 1,374 to 3,797 s each on 32 vCPUs (AMD EPYC, Intel Xeon).", "a PBEsol single point in VASP, on the coarse mesh, 3 runs (108 to 109 atoms): 590 to 722 s each on 16 vCPUs (AMD EPYC, Intel Xeon).", "a RPBE single point in VASP, on the coarse mesh, 3 runs (108 to 109 atoms): 620 to 985 s each on 16 vCPUs (AMD EPYC, Intel Xeon).", "a search for forms and paths with the learned potential PET-OMat-S 1.0, which only proposes structures (109 atoms): 569 s on 8 vCPUs (AMD EPYC).", "a search for forms and paths with the learned potential PET-MAD-S 1.6, which only proposes structures (109 atoms): 746 s on 8 vCPUs (AMD EPYC).", "the choice of the next runs, with any further paths from the learned potential PET-OMat-S 1.0, 3 runs: 2 s each on 4 vCPUs (AMD EPYC).", "a r²SCAN single point in VASP, to screen a proposed structure, 8 runs (109 atoms): 452 to 826 s each on 16 vCPUs (AMD EPYC, Intel Xeon).", "a r²SCAN relaxation in VASP, with the guest's force constants, 3 runs (109 atoms): 1,636 to 3,373 s each on 32 vCPUs (AMD EPYC).", "a r²SCAN search for a saddle in VASP, with the guest's force constants and a descent to its ends (109 atoms): 3,261 s on 32 vCPUs (AMD EPYC).", "PBEsol single points in VASP, with and without spin, 2 runs (109 atoms): 1,365 to 1,544 s each on 16 vCPUs (AMD EPYC)."]}